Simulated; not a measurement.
{"material": "P6₃/mmc GaS(0001) on Fm-3m ScN(100)", "family": "junctions of semiconductors and insulators", "design": {"substrate": "ScN", "film": "GaS", "fit": 1}, "method": "One abrupt interface between two stoichiometric slabs in vacuum, at 0 K, with the film strained to the substrate. Indices are on the axes of each space group's standard setting. Each crystal was relaxed beforehand in r²SCAN+rVV10 in VASP. The learned potential PET-MAD ranked its faces and endings, and with D3 chose the arrangement, and but for magnetic metals and some other magnets set the film's thinning and inner displacements and each slab's far face, which DFT holds as they are. r²SCAN+rVV10 in our DFT code (PAW, 480 eV, dipole correction) relaxed up to 6 Å on each side of the interface, and the same atoms of each slab alone, for up to three pairs of endings. The values are those of the pair with the highest work of separation less the cost of its two cuts, which is the potential's less what the bare slabs gain in DFT. Band edges are those of the unstrained bulk crystals in HSE06, plus any spin–orbit shift from r²SCAN in VASP, lined up by the atoms' potentials in each slab's middle, and followed to the interface along any field there.", "check_against_measurements": {"summary": "The valence offsets were compared with published measurements on 103 pairs, whatever face was measured, and the conduction offsets on 40, many of them derived from measured gaps. They were 0.91 and 0.93 eV off (root mean square). Half of the valence offsets were within 0.38 eV, but 19 missed by over 1 eV, and the worst by 3.9 eV. Sorted afterwards, those with a face that is said to be made neutral by a partly filled plane, or with a warning of a field, did no better than predicting no change, and those with a gap of over 6 eV were about 1.2 eV off. The work and the dipole are unchecked. About a fifth of the library was added after this comparison: most of its magnets, ordered alloys and semimetals, every crystal of over 24 atoms, and those with Pr, Nd or a noble gas.", "properties": {"valence offset": {"bar": "missed, with a mean error in a change of 0.92 eV, against a bar of 0.35 and 1.76 for predicting no change", "least_change_taken_as_resolved": "0.95 eV"}, "conduction offset": {"bar": "missed, with a mean error in a change of 0.70 eV, against a bar of 0.35 and 1.42 for predicting no change", "least_change_taken_as_resolved": "0.95 eV"}}}, "known_limit": "Our DFT code often warns that a k-mesh, which is shifted off Γ, lacks the crystal's symmetry. For 107 bulk crystals with that warning, the HSE06 gaps were within 0.1 eV of VASP's. Its effect on the slabs is untested.", "warnings": ["Nothing tests how far the two crystals would react in time, or whether this interface could be grown. Other faces, endings or oxygen contents can give very different values."], "caution": "Some of these results are doubtful; see the notes after them.", "substrate": {"formula": "ScN", "space_group": "Fm-3m", "lattice_lengths_A": [4.503, 4.503, 4.503], "face": "(100)", "cells_in_the_ending": 1, "outer_planes_before_relaxing": "ScN, ScN at 2.3 Å", "on_the_relaxed_bare_face": "each element's outermost atom lies at a depth of 0.0 Å for N and 0.0 Å for Sc", "hse06_gap_eV": 0.92, "r2scan_rvv10_gap_without_spin_orbit_coupling_eV": 0.32, "spin_orbit_coupling_included": false, "bare_ionisation_energy_eV": 4.22, "bare_electron_affinity_eV": 3.29}, "film": {"formula": "GaS", "space_group": "P6_3/mmc", "lattice_lengths_A": [3.578, 3.578, 15.471], "face": "(0001)", "cells_in_the_ending": 1, "outer_planes_before_relaxing": "S, Ga at 1.1 Å", "on_the_relaxed_bare_face": "each element's outermost atom lies at a depth of 0.0 Å for S and 1.0 Å for Ga", "note": "The lattice lengths are the unstrained crystal's, and the bare levels the strained film's.", "hse06_gap_eV": 2.28, "r2scan_rvv10_gap_without_spin_orbit_coupling_eV": 1.82, "spin_orbit_coupling_included": true, "bare_ionisation_energy_eV": 6.09, "bare_electron_affinity_eV": 3.82}, "fit": "7 cells of GaS(0001) on 8 of ScN(100), with [1-100] along [011], in 81.1 Å² and 244 atoms; the film is strained by +2.8% and +1.7% in the plane and −1.1% along its normal", "values": {"valence_offset_eV": -1.78, "conduction_offset_eV": -0.43, "work_of_separation_J_per_m2": 0.46, "shortest_distance_across_A": 2.95, "interface_dipole_eV": 0.09, "alignment": "staggered (type II), with the lower conduction edge in GaS and the higher valence edge in ScN"}, "standard_errors": {"valence_offset_eV": 0.2, "conduction_offset_eV": 0.2, "interface_dipole_eV": 0.2}, "definitions": {"valence_offset_eV": "The film's valence edge less the substrate's.", "conduction_offset_eV": "The film's conduction edge less the substrate's.", "work_of_separation_J_per_m2": "The energy to part the interface into two relaxed slabs, with the film still strained.", "shortest_distance_across_A": "The shortest distance between an atom of the substrate and one of the film.", "interface_dipole_eV": "How far joining raises the film's levels against the substrate's, from where a common vacuum level puts them.", "standard_errors": "Rough allowances for tied endings, a field in a slab, charge in r²SCAN's bands or a semimetal's gap on the k-mesh. They aren't statistical, and leave out the method's own error."}, "search": ["the learned potential PET-MAD, with D3's dispersion, relaxed 32 placings, and has a work of separation of 0.79 J/m² for this one", "ScN ends, before relaxing and in one cell of its face, in ScN, ScN at 2.3 Å", "GaS ends, before relaxing and in one cell of its face, in S, Ga at 1.1 Å"], "other_endings": [], "bonding": "shortest distance across 2.95 Å (S–Sc, the film's atom first); contacts within 1.17 times their covalent radii and 0.7 Å of both atoms' shortest: S–Sc 7.4 per nm² at 2.95–3.20 Å", "structure": {"cell_A": [[-6.369, 0.0, 0.0], [-3.184, -12.738, 0.0], [0.0, 0.0, 56.0]], "symbols": "Sc N Sc N Sc N Sc N Sc N Sc N Sc N Sc N Sc N Sc N Sc N Sc N Sc N Sc N Sc N Sc N Sc N Sc N Sc N Sc N Sc N Sc N Sc N Sc N Sc N Sc N Sc N Sc N Sc N Sc N Sc N Sc N Sc N Sc N Sc N Sc N Sc N Sc N Sc N Sc N Sc N Sc N Sc N Sc N Sc N Sc N Sc N Sc N Sc N Sc N Sc N Sc N Sc N Sc N Sc N Sc N Sc N Sc N Sc N Sc N Sc N Sc N Sc N Sc N Sc N Sc N Sc N Sc N Sc N Sc N Sc N Sc N Sc N Sc N Sc N Sc N Sc N Sc N Sc N Sc N S Ga Ga S S Ga Ga S S Ga Ga S S Ga Ga S S Ga Ga S S Ga Ga S S Ga Ga S S Ga Ga S S Ga Ga S S Ga Ga S S Ga Ga S S Ga Ga S S Ga Ga S S Ga Ga S S Ga Ga S S Ga Ga S S Ga Ga S S Ga Ga S S Ga Ga S S Ga Ga S S Ga Ga S", "substrate_atoms": 160, "positions_from_the_learned_potential_A": [[-4.78, -7.96, 6.59], [-6.37, -9.55, 6.57], [-6.37, -9.55, 8.77], [-4.78, -7.96, 8.75], [-4.78, -7.96, 10.99], [-6.37, -9.55, 10.99], [-6.37, -9.55, 13.24], [-4.78, -7.96, 13.24], [-4.78, -7.96, 15.49], [-6.37, -9.55, 15.49], [-6.37, -9.55, 17.74], [-4.78, -7.96, 17.74], [-4.78, -7.96, 19.99], [-6.37, -9.55, 19.99], [-6.37, -9.55, 22.21], [-4.78, -7.96, 22.2], [-4.77, -7.96, 24.44], [-6.37, -9.55, 24.45], [-6.37, -9.56, 26.6], [-4.77, -7.96, 26.59], [-4.78, -4.78, 6.59], [-6.37, -6.37, 6.57], [-6.37, -6.37, 8.77], [-4.78, -4.78, 8.75], [-4.78, -4.78, 10.99], [-6.37, -6.37, 10.99], [-6.37, -6.37, 13.24], [-4.78, -4.78, 13.24], [-4.78, -4.78, 15.49], [-6.37, -6.37, 15.49], [-6.37, -6.37, 17.74], [-4.78, -4.78, 17.74], [-4.78, -4.78, 19.99], [-6.37, -6.37, 19.99], [-6.37, -6.37, 22.21], [-4.78, -4.78, 22.2], [-4.78, -4.78, 24.45], [-6.37, -6.37, 24.45], [-6.37, -6.39, 26.63], [-4.77, -4.78, 26.6], [-4.78, -1.59, 6.59], [-6.37, -3.19, 6.57], [-6.37, -3.18, 8.77], [-4.78, -1.59, 8.75], [-4.78, -1.59, 10.99], [-6.37, -3.18, 10.99], [-6.37, -3.18, 13.24], [-4.78, -1.59, 13.24], [-4.78, -1.59, 15.49], [-6.37, -3.18, 15.49], [-6.37, -3.18, 17.74], [-4.78, -1.59, 17.74], [-4.78, -1.59, 19.99], [-6.37, -3.18, 19.99], [-6.37, -3.19, 22.21], [-4.78, -1.59, 22.2], [-4.78, -1.59, 24.44], [-6.37, -3.19, 24.45], [-6.37, -3.2, 26.64], [-4.78, -1.59, 26.6], [-7.96, -7.96, 6.59], [-3.18, -9.55, 6.57], [-3.18, -9.55, 8.77], [-7.96, -7.96, 8.75], [-7.96, -7.96, 10.99], [-3.18, -9.55, 10.99], [-3.18, -9.55, 13.24], [-7.96, -7.96, 13.24], [-7.96, -7.96, 15.49], [-3.18, -9.55, 15.49], [-3.18, -9.55, 17.74], [-7.96, -7.96, 17.74], [-7.96, -7.96, 19.99], [-3.18, -9.55, 19.99], [-3.18, -9.55, 22.21], [-7.96, -7.96, 22.2], [-7.97, -7.96, 24.44], [-3.18, -9.55, 24.44], [-3.19, -9.55, 26.65], [-7.97, -7.96, 26.59], [-1.59, -4.78, 6.59], [-3.18, -6.37, 6.57], [-3.18, -6.37, 8.77], [-1.59, -4.78, 8.75], [-1.59, -4.78, 10.99], [-3.18, -6.37, 10.99], [-3.18, -6.37, 13.24], [-1.59, -4.78, 13.24], [-1.59, -4.78, 15.49], [-3.18, -6.37, 15.49], [-3.18, -6.37, 17.74], [-1.59, -4.78, 17.74], [-1.59, -4.78, 19.99], [-3.18, -6.37, 19.99], [-3.18, -6.37, 22.21], [-1.59, -4.78, 22.2], [-1.59, -4.78, 24.45], [-3.18, -6.36, 24.44], [-3.18, -6.35, 26.65], [-1.59, -4.77, 26.6], [-1.59, -1.59, 6.59], [-3.18, -3.19, 6.57], [-3.18, -3.18, 8.77], [-1.59, -1.59, 8.75], [-1.59, -1.59, 10.99], [-3.18, -3.18, 10.99], [-3.18, -3.18, 13.24], [-1.59, -1.59, 13.24], [-1.59, -1.59, 15.49], [-3.18, -3.18, 15.49], [-3.18, -3.18, 17.74], [-1.59, -1.59, 17.74], [-1.59, -1.59, 19.99], [-3.18, -3.18, 19.99], [-3.18, -3.18, 22.21], [-1.59, -1.59, 22.2], [-1.59, -1.59, 24.44], [-3.18, -3.18, 24.45], [-3.19, -3.16, 26.63], [-1.59, -1.59, 26.6], [-4.78, -11.15, 6.59], [-3.18, -0.0, 6.57], [-6.37, -12.74, 8.77], [-4.78, -11.15, 8.75], [-4.78, -11.15, 10.99], [-6.37, -12.74, 10.99], [-6.37, -12.74, 13.24], [-4.78, -11.15, 13.24], [-4.78, -11.15, 15.49], [-6.37, -12.74, 15.49], [-6.37, -12.74, 17.74], [-4.78, -11.15, 17.74], [-4.78, -11.15, 19.99], [-6.37, -12.74, 19.99], [-3.18, -0.0, 22.21], [-4.78, -11.14, 22.2], [-4.77, -11.15, 24.44], [-6.37, -12.74, 24.45], [-6.37, -12.73, 26.61], [-4.77, -11.14, 26.59], [-7.96, -11.15, 6.59], [-6.37, -0.0, 6.57], [-9.55, -12.74, 8.77], [-7.96, -11.15, 8.75], [-7.96, -11.15, 10.99], [0.0, 0.0, 10.99], [-3.18, -12.74, 13.24], [-7.96, -11.15, 13.24], [-7.96, -11.15, 15.49], [-3.18, -12.74, 15.49], [-9.55, -12.74, 17.74], [-7.96, -11.15, 17.74], [-7.96, -11.15, 19.99], [-9.55, -12.74, 19.99], [-0.0, -0.0, 22.21], [-7.96, -11.14, 22.2], [-7.97, -11.14, 24.44], [-6.37, -0.0, 24.44], [-6.37, -0.01, 26.65], [-7.96, -11.14, 26.59], [-6.34, -3.96, 49.43], [-5.27, -5.78, 48.39], [-5.27, -5.78, 45.94], [-6.33, -3.96, 44.9], [-5.27, -5.78, 41.77], [-6.34, -3.96, 40.73], [-6.33, -3.96, 38.29], [-5.27, -5.78, 37.25], [-6.34, -3.96, 34.12], [-5.27, -5.77, 33.09], [-5.26, -5.76, 30.64], [-6.34, -3.92, 29.58], [-3.15, -5.78, 49.43], [-2.09, -7.6, 48.39], [-2.08, -7.6, 45.94], [-3.15, -5.78, 44.9], [-2.08, -7.6, 41.77], [-3.15, -5.78, 40.73], [-3.15, -5.78, 38.29], [-2.08, -7.6, 37.25], [-3.16, -5.78, 34.12], [-2.09, -7.61, 33.09], [-2.08, -7.61, 30.64], [-3.15, -5.82, 29.57], [-3.15, -9.42, 49.43], [-8.46, -11.24, 48.39], [-8.45, -11.24, 45.94], [-3.15, -9.42, 44.9], [-8.45, -11.24, 41.77], [-3.15, -9.42, 40.73], [-3.15, -9.42, 38.29], [-8.45, -11.24, 37.25], [-3.16, -9.42, 34.12], [-8.46, -11.24, 33.09], [-8.45, -11.24, 30.64], [-3.15, -9.43, 29.57], [-6.34, -7.6, 49.43], [-5.27, -9.42, 48.39], [-5.27, -9.42, 45.94], [-6.33, -7.6, 44.9], [-5.27, -9.42, 41.77], [-6.34, -7.6, 40.73], [-6.33, -7.6, 38.29], [-5.27, -9.42, 37.25], [-6.34, -7.6, 34.12], [-5.27, -9.42, 33.09], [-5.26, -9.42, 30.63], [-6.34, -7.57, 29.59], [-6.34, -0.32, 49.43], [-5.27, -2.14, 48.39], [-5.27, -2.14, 45.94], [-6.33, -0.32, 44.9], [-5.27, -2.14, 41.77], [-6.34, -0.32, 40.73], [-6.33, -0.32, 38.29], [-5.27, -2.14, 37.25], [-6.34, -0.32, 34.12], [-5.27, -2.14, 33.08], [-5.26, -2.13, 30.63], [-6.33, -0.3, 29.57], [-6.34, -11.24, 49.43], [-2.09, -0.32, 48.39], [-2.08, -0.32, 45.94], [-6.33, -11.24, 44.9], [-2.08, -0.32, 41.77], [-6.34, -11.24, 40.73], [-6.33, -11.24, 38.29], [-2.08, -0.32, 37.25], [-6.34, -11.24, 34.12], [-2.09, -0.33, 33.09], [-2.07, -0.34, 30.64], [-6.34, -11.25, 29.6], [-3.15, -2.14, 49.43], [-2.09, -3.96, 48.39], [-2.08, -3.96, 45.94], [-3.15, -2.14, 44.9], [-2.08, -3.96, 41.77], [-3.15, -2.14, 40.73], [-3.15, -2.14, 38.29], [-2.08, -3.96, 37.25], [-3.16, -2.14, 34.12], [-2.09, -3.97, 33.09], [-2.08, -3.98, 30.64], [-3.16, -2.18, 29.58]], "relaxed_positions_A": [[-4.78, -7.96, 6.59], [-6.37, -9.55, 6.57], [-6.37, -9.55, 8.77], [-4.78, -7.96, 8.75], [-4.78, -7.96, 10.99], [-6.37, -9.55, 10.99], [-6.37, -9.55, 13.24], [-4.78, -7.96, 13.24], [-4.78, -7.96, 15.49], [-6.37, -9.55, 15.49], [-6.37, -9.55, 17.74], [-4.78, -7.96, 17.74], [-4.78, -7.96, 19.99], [-6.37, -9.55, 19.99], [-6.37, -9.55, 22.23], [-4.78, -7.96, 22.22], [-4.77, -7.96, 24.47], [-6.37, -9.55, 24.48], [-6.37, -9.56, 26.64], [-4.77, -7.96, 26.65], [-4.78, -4.78, 6.59], [-6.37, -6.37, 6.57], [-6.37, -6.37, 8.77], [-4.78, -4.78, 8.75], [-4.78, -4.78, 10.99], [-6.37, -6.37, 10.99], [-6.37, -6.37, 13.24], [-4.78, -4.78, 13.24], [-4.78, -4.78, 15.49], [-6.37, -6.37, 15.49], [-6.37, -6.37, 17.74], [-4.78, -4.78, 17.74], [-4.78, -4.78, 19.99], [-6.37, -6.37, 19.99], [-6.37, -6.37, 22.23], [-4.78, -4.78, 22.23], [-4.78, -4.78, 24.48], [-6.37, -6.37, 24.48], [-6.37, -6.38, 26.66], [-4.77, -4.78, 26.66], [-4.78, -1.59, 6.59], [-6.37, -3.19, 6.57], [-6.37, -3.18, 8.77], [-4.78, -1.59, 8.75], [-4.78, -1.59, 10.99], [-6.37, -3.18, 10.99], [-6.37, -3.18, 13.24], [-4.78, -1.59, 13.24], [-4.78, -1.59, 15.49], [-6.37, -3.18, 15.49], [-6.37, -3.18, 17.74], [-4.78, -1.59, 17.74], [-4.78, -1.59, 19.99], [-6.37, -3.18, 19.99], [-6.37, -3.19, 22.23], [-4.78, -1.59, 22.23], [-4.78, -1.59, 24.48], [-6.37, -3.19, 24.48], [-6.37, -3.2, 26.67], [-4.78, -1.59, 26.66], [-7.96, -7.96, 6.59], [-3.18, -9.55, 6.57], [-3.18, -9.55, 8.77], [-7.96, -7.96, 8.75], [-7.96, -7.96, 10.99], [-3.18, -9.55, 10.99], [-3.18, -9.55, 13.24], [-7.96, -7.96, 13.24], [-7.96, -7.96, 15.49], [-3.18, -9.55, 15.49], [-3.18, -9.55, 17.74], [-7.96, -7.96, 17.74], [-7.96, -7.96, 19.99], [-3.18, -9.55, 19.99], [-3.18, -9.55, 22.23], [-7.96, -7.96, 22.22], [-7.97, -7.96, 24.47], [-3.18, -9.55, 24.47], [-3.18, -9.55, 26.67], [-7.96, -7.96, 26.65], [-1.59, -4.78, 6.59], [-3.18, -6.37, 6.57], [-3.18, -6.37, 8.77], [-1.59, -4.78, 8.75], [-1.59, -4.78, 10.99], [-3.18, -6.37, 10.99], [-3.18, -6.37, 13.24], [-1.59, -4.78, 13.24], [-1.59, -4.78, 15.49], [-3.18, -6.37, 15.49], [-3.18, -6.37, 17.74], [-1.59, -4.78, 17.74], [-1.59, -4.78, 19.99], [-3.18, -6.37, 19.99], [-3.18, -6.37, 22.23], [-1.59, -4.78, 22.23], [-1.59, -4.78, 24.48], [-3.18, -6.37, 24.48], [-3.18, -6.36, 26.67], [-1.59, -4.78, 26.66], [-1.59, -1.59, 6.59], [-3.18, -3.19, 6.57], [-3.18, -3.18, 8.77], [-1.59, -1.59, 8.75], [-1.59, -1.59, 10.99], [-3.18, -3.18, 10.99], [-3.18, -3.18, 13.24], [-1.59, -1.59, 13.24], [-1.59, -1.59, 15.49], [-3.18, -3.18, 15.49], [-3.18, -3.18, 17.74], [-1.59, -1.59, 17.74], [-1.59, -1.59, 19.99], [-3.18, -3.18, 19.99], [-3.18, -3.18, 22.23], [-1.59, -1.59, 22.23], [-1.59, -1.59, 24.48], [-3.18, -3.18, 24.48], [-3.19, -3.17, 26.67], [-1.59, -1.59, 26.66], [-4.78, -11.15, 6.59], [-3.18, -0.0, 6.57], [-6.37, -12.74, 8.77], [-4.78, -11.15, 8.75], [-4.78, -11.15, 10.99], [-6.37, -12.74, 10.99], [-6.37, -12.74, 13.24], [-4.78, -11.15, 13.24], [-4.78, -11.15, 15.49], [-6.37, -12.74, 15.49], [-6.37, -12.74, 17.74], [-4.78, -11.15, 17.74], [-4.78, -11.15, 19.99], [-6.37, -12.74, 19.99], [-3.18, 0.0, 22.23], [-4.78, -11.15, 22.22], [-4.77, -11.15, 24.47], [-6.37, -12.74, 24.48], [-6.37, -12.73, 26.65], [-4.77, -11.14, 26.65], [-7.96, -11.15, 6.59], [-6.37, -0.0, 6.57], [-9.55, -12.74, 8.77], [-7.96, -11.15, 8.75], [-7.96, -11.15, 10.99], [0.0, 0.0, 10.99], [-3.18, -12.74, 13.24], [-7.96, -11.15, 13.24], [-7.96, -11.15, 15.49], [-3.18, -12.74, 15.49], [-9.55, -12.74, 17.74], [-7.96, -11.15, 17.74], [-7.96, -11.15, 19.99], [-9.55, -12.74, 19.99], [0.0, -0.0, 22.23], [-7.96, -11.15, 22.22], [-7.97, -11.15, 24.47], [-6.37, -0.0, 24.47], [-6.37, -0.01, 26.68], [-7.96, -11.14, 26.65], [-6.35, -3.96, 49.45], [-5.28, -5.78, 48.41], [-5.28, -5.78, 45.96], [-6.35, -3.96, 44.92], [-5.28, -5.78, 41.79], [-6.35, -3.96, 40.74], [-6.34, -3.96, 38.3], [-5.28, -5.78, 37.27], [-6.35, -3.96, 34.13], [-5.28, -5.78, 33.1], [-5.26, -5.77, 30.66], [-6.34, -3.94, 29.62], [-3.16, -5.78, 49.45], [-2.1, -7.6, 48.41], [-2.09, -7.6, 45.96], [-3.16, -5.78, 44.92], [-2.09, -7.6, 41.79], [-3.16, -5.78, 40.74], [-3.16, -5.78, 38.3], [-2.09, -7.6, 37.27], [-3.17, -5.78, 34.13], [-2.1, -7.61, 33.1], [-2.08, -7.6, 30.67], [-3.16, -5.8, 29.62], [-3.16, -9.42, 49.45], [-8.47, -11.24, 48.41], [-8.46, -11.24, 45.96], [-3.16, -9.42, 44.92], [-8.46, -11.24, 41.79], [-3.16, -9.42, 40.74], [-3.16, -9.42, 38.3], [-8.46, -11.24, 37.27], [-3.17, -9.42, 34.13], [-8.47, -11.24, 33.1], [-8.45, -11.24, 30.67], [-3.15, -9.43, 29.62], [-6.35, -7.6, 49.45], [-5.28, -9.42, 48.41], [-5.28, -9.42, 45.96], [-6.35, -7.6, 44.92], [-5.28, -9.42, 41.79], [-6.35, -7.6, 40.74], [-6.34, -7.6, 38.3], [-5.28, -9.42, 37.27], [-6.35, -7.6, 34.13], [-5.28, -9.42, 33.1], [-5.26, -9.42, 30.66], [-6.35, -7.58, 29.63], [-6.35, -0.32, 49.45], [-5.28, -2.14, 48.41], [-5.28, -2.14, 45.96], [-6.35, -0.32, 44.92], [-5.28, -2.14, 41.79], [-6.35, -0.32, 40.74], [-6.34, -0.32, 38.3], [-5.28, -2.14, 37.27], [-6.35, -0.32, 34.13], [-5.28, -2.14, 33.1], [-5.27, -2.14, 30.67], [-6.34, -0.31, 29.62], [-6.35, -11.24, 49.45], [-2.1, -0.32, 48.41], [-2.09, -0.32, 45.96], [-6.35, -11.24, 44.92], [-2.09, -0.32, 41.79], [-6.35, -11.24, 40.74], [-6.34, -11.24, 38.3], [-2.09, -0.32, 37.27], [-6.35, -11.24, 34.13], [-2.1, -0.33, 33.1], [-2.08, -0.33, 30.66], [-6.35, -11.25, 29.63], [-3.16, -2.14, 49.45], [-2.1, -3.96, 48.41], [-2.09, -3.96, 45.96], [-3.16, -2.14, 44.92], [-2.09, -3.96, 41.79], [-3.16, -2.14, 40.74], [-3.16, -2.14, 38.3], [-2.09, -3.96, 37.27], [-3.17, -2.14, 34.13], [-2.1, -3.97, 33.1], [-2.08, -3.97, 30.66], [-3.16, -2.17, 29.62]], "largest_force_eV_per_A": 0.017}, "notes_on_the_results": {"warnings": ["In r²SCAN's narrower gaps the two crystals' bands overlap, so charge that passes between them may make the offsets too small."]}, "run_times": ["structure search with the learned potential PET-MAD and D3 (244 atoms): 211 s on 16 vCPUs (Intel Xeon).", "r²SCAN+rVV10 potentials and edges of a bulk crystal in our DFT code, 2 runs (2 to 8 atoms): 3 to 5 s each on 16 vCPUs (AMD EPYC).", "HSE06 band edges of a bulk crystal in our DFT code, 2 runs (2 to 8 atoms): 4 to 5 s each on 16 vCPUs (AMD EPYC).", "r²SCAN+rVV10 relaxation of a slab in our DFT code, 3 runs (84 to 244 atoms): 94 to 1,486 s each on 16 vCPUs (Intel Xeon).", "r²SCAN+rVV10 single point of a slab in our DFT code, 3 runs (84 to 244 atoms): 29 to 736 s each on 16 vCPUs (Intel Xeon)."]}